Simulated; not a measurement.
{"material": "Pmc2₁ InGaN₂(010) [wurtzite (10-10)] on P3₁21 Se(10-10)", "family": "junctions of semiconductors and insulators", "design": {"substrate": "Se", "film": "InGaN2", "fit": 1}, "method": "One abrupt interface between two stoichiometric slabs in vacuum, at 0 K, with the film strained to the substrate. Indices are on the axes of each space group's standard setting. Each crystal was relaxed beforehand in r²SCAN+rVV10 in VASP. The learned potential PET-MAD ranked its faces and endings, and with D3 chose the arrangement, and but for magnetic metals and some other magnets set the film's thinning and inner displacements and each slab's far face, which DFT holds as they are. r²SCAN+rVV10 in our DFT code (PAW, 480 eV, dipole correction) relaxed up to 6 Å on each side of the interface, and the same atoms of each slab alone, for up to three pairs of endings. The values are those of the pair with the highest work of separation less the cost of its two cuts, which is the potential's less what the bare slabs gain in DFT. Band edges are those of the unstrained bulk crystals in HSE06, plus any spin–orbit shift from r²SCAN in VASP, lined up by the atoms' potentials in each slab's middle, and followed to the interface along any field there.", "check_against_measurements": {"summary": "The valence offsets were compared with published measurements on 103 pairs, whatever face was measured, and the conduction offsets on 40, many of them derived from measured gaps. They were 0.91 and 0.93 eV off (root mean square). Half of the valence offsets were within 0.38 eV, but 19 missed by over 1 eV, and the worst by 3.9 eV. Sorted afterwards, those with a face that is said to be made neutral by a partly filled plane, or with a warning of a field, did no better than predicting no change, and those with a gap of over 6 eV were about 1.2 eV off. The work and the dipole are unchecked. About a fifth of the library was added after this comparison: most of its magnets, ordered alloys and semimetals, every crystal of over 24 atoms, and those with Pr, Nd or a noble gas.", "properties": {"valence offset": {"bar": "missed, with a mean error in a change of 0.92 eV, against a bar of 0.35 and 1.76 for predicting no change", "least_change_taken_as_resolved": "0.95 eV"}, "conduction offset": {"bar": "missed, with a mean error in a change of 0.70 eV, against a bar of 0.35 and 1.42 for predicting no change", "least_change_taken_as_resolved": "0.95 eV"}}}, "warnings": ["Under this face, InGaN₂'s ordered cell has planes with unlike shares of In and Ga, where a random alloy's are alike. So its bare levels and the values belong to this ordering and ending, and needn't be the alloy's.", "InGaN₂ is a small ordered cell, which stands for a crystal whose mixed atoms are usually disordered. Its gap and band edges may differ from a random one's by a few tenths of an eV.", "Nothing tests how far the two crystals would react in time, or whether this interface could be grown. Other faces, endings or oxygen contents can give very different values."], "caution": "Some of these results are doubtful; see the notes after them.", "substrate": {"formula": "Se", "space_group": "P3_121", "lattice_lengths_A": [4.312, 4.312, 5.031], "face": "(10-10)", "cells_in_the_ending": 1, "outer_planes_before_relaxing": "Se, Se at 0.9 Å, Se at 1.7 Å", "hse06_gap_eV": 1.57, "r2scan_rvv10_gap_without_spin_orbit_coupling_eV": 1.09, "spin_orbit_coupling_included": true, "bare_ionisation_energy_eV": 5.42, "bare_electron_affinity_eV": 3.85}, "film": {"formula": "InGaN2", "space_group": "Pmc2_1", "lattice_lengths_A": [3.341, 5.848, 5.45], "face": "(010)", "cells_in_the_ending": 1, "outer_planes_before_relaxing": "InN, GaN at 1.0 Å, GaN at 2.8 Å", "on_the_relaxed_bare_face": "each element's outermost atom lies at a depth of 0.0 Å for N, 0.2 Å for In and 0.9 Å for Ga", "note": "The lattice lengths are the unstrained crystal's, and the bare levels the strained film's.", "hse06_gap_eV": 1.59, "r2scan_rvv10_gap_without_spin_orbit_coupling_eV": 0.82, "spin_orbit_coupling_included": true, "bare_ionisation_energy_eV": 5.74, "bare_electron_affinity_eV": 4.15}, "fit": "5 cells of InGaN₂(010) on 4 of Se(10-10), with [201] along [1-210], in 86.8 Å² and 232 atoms; the film is strained by +0.0% and −4.7% in the plane and +1.9% along its normal", "values": {"valence_offset_eV": -1.09, "conduction_offset_eV": -1.08, "work_of_separation_J_per_m2": 1.06, "shortest_distance_across_A": 1.9, "interface_dipole_eV": -0.77, "alignment": "staggered (type II), with the lower conduction edge in InGaN₂ and the higher valence edge in Se"}, "standard_errors": {}, "definitions": {"valence_offset_eV": "The film's valence edge less the substrate's.", "conduction_offset_eV": "The film's conduction edge less the substrate's.", "work_of_separation_J_per_m2": "The energy to part the interface into two relaxed slabs, with the film still strained.", "shortest_distance_across_A": "The shortest distance between an atom of the substrate and one of the film.", "interface_dipole_eV": "How far joining raises the film's levels against the substrate's, from where a common vacuum level puts them."}, "search": ["the learned potential PET-MAD, with D3's dispersion, relaxed 64 placings of 2 pairs of endings, and has a work of separation of 1.04 J/m² for this one", "Se ends, before relaxing and in one cell of its face, in Se, Se at 0.9 Å, Se at 1.7 Å", "InGaN₂ ends, before relaxing and in one cell of its face, in InN, GaN at 1.0 Å, GaN at 2.8 Å", "InGaN₂'s indices are on its ordered cell's axes, and its (010) is the (10-10) face of its parent wurtzite"], "other_endings": ["in the same DFT with InGaN₂ ending in GaN, InN at 1.0 Å, which ranks 0.53 J/m² behind: valence offset −0.53 eV, conduction offset −0.51 eV, dipole +0.73 eV and work of separation 0.65 J/m², with a bare ionisation energy of 6.68 eV for InGaN₂ and N–Se nearest across (its joined cell's furthest atom, of Se, moved 1.16 Å; less sure, for next to no gap in the joined cell and the start of a reaction or of mixing)"], "bonding": "shortest distance across 1.90 Å (N–Se, the film's atom first); contacts within 1.17 times their covalent radii and 0.7 Å of both atoms' shortest: N–Se 3.5 per nm² at 1.90–1.94 Å, In–Se 4.6 per nm² at 2.61–2.73 Å", "structure": {"cell_A": [[-8.624, 0.0, 0.0], [-4.312, -10.062, 0.0], [0.0, 0.0, 60.48]], "symbols": "Se Se Se Se Se Se Se Se Se Se Se Se Se Se Se Se Se Se Se Se Se Se Se Se Se Se Se Se Se Se Se Se Se Se Se Se Se Se Se Se Se Se Se Se Se Se Se Se Se Se Se Se Se Se Se Se Se Se Se Se Se Se Se Se Se Se Se Se Se Se Se Se In N Ga N N Ga N In In N Ga N N Ga N In In N Ga N N Ga N In In N Ga N N Ga N In In N Ga N N Ga N In In N Ga N N Ga N In In N Ga N N Ga N In In N Ga N N Ga N In In N Ga N N Ga N In In N Ga N N Ga N In In N Ga N N Ga N In In N Ga N N Ga N In In N Ga N N Ga N In In N Ga N N Ga N In In N Ga N N Ga N In In N Ga N N Ga N In In N Ga N N Ga N In In N Ga N N Ga N In In N Ga N N Ga N In In N Ga N N Ga N In", "substrate_atoms": 72, "positions_from_the_learned_potential_A": [[-6.02, -5.14, 7.66], [-7.44, -3.43, 8.44], [-6.0, -1.77, 9.35], [-8.17, -5.04, 11.54], [-5.29, -3.35, 12.38], [-8.13, -1.68, 13.23], [-5.98, -5.03, 15.26], [-7.45, -3.35, 16.12], [-5.98, -1.68, 16.97], [-8.13, -5.03, 19.0], [-5.29, -3.35, 19.85], [-8.13, -1.68, 20.7], [-5.98, -5.03, 22.73], [-7.38, -3.34, 23.64], [-5.88, -1.7, 24.42], [-5.8, -3.43, 27.07], [-3.7, -2.69, 27.82], [-9.34, -9.79, 29.25], [-10.33, -5.14, 7.66], [-3.13, -3.43, 8.44], [-1.69, -1.77, 9.35], [-3.86, -5.04, 11.54], [-9.61, -3.35, 12.38], [-3.82, -1.68, 13.23], [-10.29, -5.03, 15.26], [-3.14, -3.35, 16.12], [-1.66, -1.68, 16.97], [-3.82, -5.03, 19.0], [-9.61, -3.35, 19.85], [-3.82, -1.68, 20.7], [-10.29, -5.03, 22.73], [-3.14, -3.37, 23.61], [-1.74, -1.66, 24.43], [-2.05, -4.34, 27.24], [-7.85, -2.53, 28.88], [-1.54, -1.3, 29.53], [-1.71, -0.11, 7.66], [-7.44, -8.46, 8.44], [-6.0, -6.8, 9.35], [-3.86, -0.01, 11.54], [-5.29, -8.39, 12.38], [-8.13, -6.71, 13.23], [-1.66, 0.0, 15.26], [-7.45, -8.39, 16.12], [-5.98, -6.71, 16.97], [-3.82, 0.0, 19.0], [-5.29, -8.39, 19.85], [-8.13, -6.71, 20.7], [-1.66, 0.0, 22.73], [-7.44, -8.37, 23.61], [-6.07, -6.66, 24.48], [-6.28, -8.7, 26.97], [-4.1, -8.79, 27.87], [-5.52, -5.29, 29.5], [-6.02, -0.11, 7.66], [-11.75, -8.46, 8.44], [-10.32, -6.8, 9.35], [-8.17, -0.01, 11.54], [-9.61, -8.39, 12.38], [-3.82, -6.71, 13.23], [-5.98, 0.0, 15.26], [-11.76, -8.39, 16.12], [-10.29, -6.71, 16.97], [-8.13, 0.0, 19.0], [-9.61, -8.39, 19.85], [-3.82, -6.71, 20.7], [-5.98, 0.0, 22.73], [-11.72, -8.42, 23.71], [-10.31, -6.69, 24.44], [-7.61, -0.78, 27.1], [-7.99, -7.93, 28.49], [-10.79, -6.17, 28.7], [-1.96, -1.41, 52.61], [-4.92, -9.96, 52.82], [-7.66, -0.54, 51.91], [-10.71, -9.17, 51.69], [-8.12, -1.11, 50.06], [-9.37, -2.55, 49.88], [-11.86, -8.0, 48.97], [-4.66, -9.61, 48.93], [-2.07, -1.55, 46.89], [-4.96, -10.0, 46.83], [-7.65, -0.54, 45.88], [-10.71, -9.16, 45.76], [-8.12, -1.11, 44.09], [-9.38, -2.56, 43.98], [-11.86, -7.99, 43.02], [-4.66, -9.6, 42.96], [-2.07, -1.55, 40.93], [-4.96, -10.0, 40.87], [-7.65, -0.54, 39.91], [-10.71, -9.16, 39.8], [-8.12, -1.11, 38.13], [-9.38, -2.56, 38.02], [-11.86, -7.99, 37.06], [-4.66, -9.6, 37.0], [-2.07, -1.53, 34.99], [-4.95, -9.99, 34.91], [-7.64, -0.53, 33.99], [-10.68, -9.16, 33.85], [-8.16, -1.08, 32.23], [-9.33, -2.6, 32.14], [-11.84, -7.98, 31.12], [-4.58, -9.52, 31.04], [-5.41, -5.44, 52.61], [-4.06, -3.92, 52.82], [-2.48, -4.57, 51.91], [-9.85, -3.13, 51.69], [-2.94, -5.13, 50.06], [-4.19, -6.57, 49.88], [-2.37, -1.97, 48.97], [-3.8, -3.57, 48.93], [-5.52, -5.57, 46.89], [-4.1, -3.96, 46.83], [-2.48, -4.57, 45.88], [-9.85, -3.12, 45.76], [-2.95, -5.13, 44.09], [-4.2, -6.58, 43.98], [-2.37, -1.95, 43.02], [-3.79, -3.56, 42.96], [-5.52, -5.57, 40.93], [-4.1, -3.96, 40.87], [-2.48, -4.57, 39.91], [-9.85, -3.12, 39.8], [-2.95, -5.13, 38.13], [-4.2, -6.58, 38.02], [-2.37, -1.95, 37.06], [-3.79, -3.56, 37.0], [-5.51, -5.58, 34.98], [-4.09, -3.97, 34.91], [-2.49, -4.56, 33.94], [-9.86, -3.12, 33.89], [-2.93, -5.07, 32.14], [-4.1, -6.6, 32.07], [-2.34, -2.03, 31.08], [-3.87, -3.66, 30.81], [-8.86, -9.46, 52.61], [-7.51, -7.94, 52.82], [-5.93, -8.59, 51.91], [-4.67, -7.16, 51.69], [-6.39, -9.16, 50.06], [-3.33, -0.54, 49.88], [-5.82, -5.99, 48.97], [-7.25, -7.6, 48.93], [-8.97, -9.6, 46.89], [-7.54, -7.99, 46.83], [-5.93, -8.59, 45.88], [-4.67, -7.15, 45.76], [-6.4, -9.16, 44.09], [-3.34, -0.55, 43.98], [-5.82, -5.98, 43.02], [-7.24, -7.59, 42.96], [-8.97, -9.6, 40.93], [-7.54, -7.99, 40.87], [-5.93, -8.59, 39.91], [-4.67, -7.15, 39.8], [-6.4, -9.16, 38.13], [-3.34, -0.55, 38.02], [-5.82, -5.98, 37.06], [-7.24, -7.59, 37.0], [-8.96, -9.61, 34.98], [-7.54, -7.99, 34.9], [-5.92, -8.59, 33.96], [-4.66, -7.14, 33.85], [-6.4, -9.19, 32.15], [-3.32, -0.58, 32.06], [-5.83, -6.02, 31.25], [-7.25, -7.59, 31.1], [-7.99, -3.42, 52.61], [-6.65, -1.91, 52.82], [-5.07, -2.55, 51.91], [-3.81, -1.12, 51.69], [-5.53, -3.12, 50.06], [-6.78, -4.56, 49.88], [-9.27, -10.02, 48.97], [-6.39, -1.56, 48.93], [-8.1, -3.56, 46.89], [-6.68, -1.95, 46.83], [-5.07, -2.56, 45.88], [-3.81, -1.11, 45.76], [-5.53, -3.12, 44.09], [-6.79, -4.57, 43.98], [-9.27, -10.0, 43.02], [-6.38, -1.55, 42.96], [-8.1, -3.56, 40.93], [-6.68, -1.95, 40.87], [-5.07, -2.56, 39.91], [-3.81, -1.11, 39.8], [-5.53, -3.12, 38.13], [-6.79, -4.57, 38.02], [-9.27, -10.0, 37.06], [-6.38, -1.55, 37.0], [-8.1, -3.56, 34.99], [-6.67, -1.96, 34.91], [-5.05, -2.57, 33.96], [-3.8, -1.11, 33.82], [-5.49, -3.13, 32.17], [-6.82, -4.55, 32.11], [-9.31, -10.06, 31.13], [-6.52, -1.69, 31.07], [-11.44, -7.45, 52.61], [-10.1, -5.93, 52.82], [-8.52, -6.58, 51.91], [-7.26, -5.15, 51.69], [-8.98, -7.15, 50.06], [-10.23, -8.59, 49.88], [-8.41, -3.98, 48.97], [-9.84, -5.59, 48.93], [-11.55, -7.59, 46.89], [-10.13, -5.98, 46.83], [-8.52, -6.58, 45.88], [-7.26, -5.13, 45.76], [-8.98, -7.15, 44.09], [-10.24, -8.6, 43.98], [-8.41, -3.97, 43.02], [-9.83, -5.58, 42.96], [-11.55, -7.59, 40.93], [-10.13, -5.98, 40.87], [-8.52, -6.58, 39.91], [-7.26, -5.13, 39.8], [-8.98, -7.15, 38.13], [-10.24, -8.6, 38.02], [-8.41, -3.97, 37.06], [-9.83, -5.58, 37.0], [-11.55, -7.59, 34.98], [-10.14, -5.98, 34.9], [-8.53, -6.58, 33.96], [-7.27, -5.14, 33.88], [-9.01, -7.13, 32.15], [-10.3, -8.55, 32.06], [-8.37, -3.92, 31.15], [-9.78, -5.48, 30.99]], "relaxed_positions_A": [[-6.02, -5.14, 7.66], [-7.44, -3.43, 8.44], [-6.0, -1.77, 9.35], [-8.17, -5.04, 11.54], [-5.29, -3.35, 12.38], [-8.13, -1.68, 13.23], [-5.98, -5.03, 15.26], [-7.45, -3.35, 16.12], [-5.98, -1.68, 16.97], [-8.13, -5.03, 19.0], [-5.29, -3.35, 19.85], [-8.13, -1.68, 20.7], [-5.98, -5.03, 22.73], [-7.41, -3.34, 23.62], [-5.91, -1.66, 24.39], [-5.6, -3.54, 27.03], [-3.54, -2.56, 27.9], [-9.39, -9.81, 29.21], [-10.33, -5.14, 7.66], [-3.13, -3.43, 8.44], [-1.69, -1.77, 9.35], [-3.86, -5.04, 11.54], [-9.61, -3.35, 12.38], [-3.82, -1.68, 13.23], [-10.29, -5.03, 15.26], [-3.14, -3.35, 16.12], [-1.66, -1.68, 16.97], [-3.82, -5.03, 19.0], [-9.61, -3.35, 19.85], [-3.82, -1.68, 20.7], [-10.29, -5.03, 22.73], [-3.16, -3.36, 23.57], [-1.75, -1.66, 24.44], [-1.95, -4.21, 27.27], [-7.19, -3.18, 28.88], [-1.61, -1.29, 29.54], [-1.71, -0.11, 7.66], [-7.44, -8.46, 8.44], [-6.0, -6.8, 9.35], [-3.86, -0.01, 11.54], [-5.29, -8.39, 12.38], [-8.13, -6.71, 13.23], [-1.66, 0.0, 15.26], [-7.45, -8.39, 16.12], [-5.98, -6.71, 16.97], [-3.82, 0.0, 19.0], [-5.29, -8.39, 19.85], [-8.13, -6.71, 20.7], [-1.66, 0.0, 22.73], [-7.46, -8.38, 23.59], [-6.08, -6.66, 24.47], [-6.18, -8.74, 27.03], [-4.01, -8.94, 27.9], [-5.55, -5.3, 29.48], [-6.02, -0.11, 7.66], [-11.75, -8.46, 8.44], [-10.32, -6.8, 9.35], [-8.17, -0.01, 11.54], [-9.61, -8.39, 12.38], [-3.82, -6.71, 13.23], [-5.98, 0.0, 15.26], [-11.76, -8.39, 16.12], [-10.29, -6.71, 16.97], [-8.13, 0.0, 19.0], [-9.61, -8.39, 19.85], [-3.82, -6.71, 20.7], [-5.98, 0.0, 22.73], [-11.76, -8.4, 23.67], [-10.34, -6.68, 24.46], [-7.61, -0.99, 27.22], [-7.95, -7.97, 28.5], [-10.85, -6.08, 28.66], [-1.98, -1.43, 52.62], [-4.94, -9.98, 52.83], [-7.68, -0.56, 51.92], [-10.73, -9.19, 51.7], [-8.14, -1.13, 50.07], [-9.39, -2.57, 49.89], [-11.88, -8.02, 48.98], [-4.68, -9.63, 48.94], [-2.09, -1.57, 46.9], [-4.98, -10.02, 46.84], [-7.68, -0.56, 45.88], [-10.73, -9.18, 45.77], [-8.14, -1.13, 44.1], [-9.4, -2.58, 43.99], [-11.88, -8.01, 43.03], [-4.68, -9.62, 42.97], [-2.09, -1.57, 40.94], [-4.98, -10.02, 40.88], [-7.68, -0.56, 39.92], [-10.73, -9.18, 39.81], [-8.14, -1.13, 38.14], [-9.4, -2.58, 38.02], [-11.88, -8.01, 37.07], [-4.68, -9.62, 37.01], [-2.1, -1.56, 34.98], [-4.97, -10.02, 34.91], [-7.66, -0.56, 33.97], [-10.71, -9.18, 33.85], [-8.17, -1.11, 32.21], [-9.36, -2.62, 32.1], [-11.89, -8.01, 31.12], [-4.64, -9.57, 30.99], [-5.43, -5.46, 52.62], [-4.08, -3.94, 52.83], [-2.5, -4.59, 51.92], [-9.87, -3.15, 51.7], [-2.97, -5.15, 50.07], [-4.21, -6.59, 49.89], [-2.39, -1.99, 48.98], [-3.82, -3.59, 48.94], [-5.54, -5.59, 46.9], [-4.12, -3.98, 46.84], [-2.5, -4.59, 45.88], [-9.87, -3.14, 45.77], [-2.97, -5.15, 44.1], [-4.23, -6.6, 43.99], [-2.39, -1.97, 43.03], [-3.82, -3.58, 42.97], [-5.54, -5.59, 40.94], [-4.12, -3.98, 40.88], [-2.5, -4.59, 39.92], [-9.87, -3.14, 39.81], [-2.97, -5.15, 38.14], [-4.23, -6.6, 38.02], [-2.39, -1.97, 37.07], [-3.82, -3.58, 37.01], [-5.53, -5.6, 34.99], [-4.11, -3.99, 34.92], [-2.51, -4.58, 33.94], [-9.88, -3.13, 33.88], [-2.96, -5.11, 32.15], [-4.14, -6.62, 32.07], [-2.39, -2.05, 31.14], [-3.86, -3.65, 30.86], [-8.88, -9.48, 52.62], [-7.53, -7.97, 52.83], [-5.95, -8.61, 51.92], [-4.69, -7.18, 51.7], [-6.42, -9.18, 50.07], [-3.35, -0.56, 49.89], [-5.84, -6.01, 48.98], [-7.27, -7.62, 48.94], [-8.99, -9.62, 46.9], [-7.57, -8.01, 46.84], [-5.95, -8.61, 45.88], [-4.69, -7.17, 45.77], [-6.42, -9.18, 44.1], [-3.36, -0.57, 43.99], [-5.84, -6.0, 43.03], [-7.27, -7.61, 42.97], [-8.99, -9.62, 40.94], [-7.57, -8.01, 40.88], [-5.95, -8.61, 39.92], [-4.69, -7.17, 39.81], [-6.42, -9.18, 38.14], [-3.36, -0.57, 38.02], [-5.84, -6.0, 37.07], [-7.27, -7.61, 37.01], [-8.99, -9.62, 34.98], [-7.57, -8.02, 34.91], [-5.94, -8.61, 33.96], [-4.7, -7.15, 33.85], [-6.43, -9.21, 32.18], [-3.35, -0.6, 32.06], [-5.87, -6.04, 31.21], [-7.28, -7.63, 31.11], [-8.02, -3.44, 52.62], [-6.67, -1.93, 52.83], [-5.09, -2.57, 51.92], [-3.83, -1.14, 51.7], [-5.55, -3.14, 50.07], [-6.8, -4.58, 49.89], [-9.29, -10.04, 48.98], [-6.41, -1.58, 48.94], [-8.13, -3.58, 46.9], [-6.7, -1.97, 46.84], [-5.09, -2.58, 45.88], [-3.83, -1.13, 45.77], [-5.56, -3.14, 44.1], [-6.81, -4.59, 43.99], [-9.29, -10.02, 43.03], [-6.4, -1.57, 42.97], [-8.13, -3.58, 40.94], [-6.7, -1.97, 40.88], [-5.09, -2.58, 39.92], [-3.83, -1.13, 39.81], [-5.56, -3.14, 38.14], [-6.81, -4.59, 38.02], [-9.29, -10.02, 37.07], [-6.4, -1.57, 37.01], [-8.14, -3.58, 34.99], [-6.69, -1.98, 34.91], [-5.07, -2.59, 33.96], [-3.84, -1.12, 33.83], [-5.5, -3.17, 32.18], [-6.84, -4.57, 32.15], [-9.35, -10.08, 31.09], [-6.52, -1.71, 31.08], [-11.47, -7.47, 52.62], [-10.12, -5.95, 52.83], [-8.54, -6.6, 51.92], [-7.28, -5.17, 51.7], [-9.0, -7.17, 50.07], [-10.25, -8.61, 49.89], [-8.43, -4.0, 48.98], [-9.86, -5.61, 48.94], [-11.58, -7.61, 46.9], [-10.15, -6.0, 46.84], [-8.54, -6.6, 45.88], [-7.28, -5.15, 45.77], [-9.01, -7.17, 44.1], [-10.26, -8.62, 43.99], [-8.43, -3.99, 43.03], [-9.85, -5.6, 42.97], [-11.58, -7.61, 40.94], [-10.15, -6.0, 40.88], [-8.54, -6.6, 39.92], [-7.28, -5.15, 39.81], [-9.01, -7.17, 38.14], [-10.26, -8.62, 38.02], [-8.43, -3.99, 37.07], [-9.85, -5.6, 37.01], [-11.58, -7.61, 34.97], [-10.17, -6.0, 34.9], [-8.56, -6.61, 33.96], [-7.29, -5.17, 33.9], [-9.04, -7.16, 32.15], [-10.35, -8.57, 32.04], [-8.38, -3.97, 31.18], [-9.81, -5.52, 30.98]], "largest_force_eV_per_A": 0.02}, "notes_on_the_results": {"warnings": ["The joined cell has rearranged, moving an atom of Se in Se by 3.8 Å, and another search could end elsewhere.", "The crystals have begun to react or mix, and the values include that. These atoms have lost at least half of their shortest bonds to their own crystal, and are bonded to the other: 2 Se of Se (from Se to N) and 1 Se of Se (from Se to In)."]}, "run_times": ["structure search with the learned potential PET-MAD and D3 (232 atoms): 1,011 s on 16 vCPUs (AMD EPYC).", "r²SCAN+rVV10 potentials and edges of a bulk crystal in our DFT code, 2 runs (3 to 8 atoms): 4 to 14 s each on 16 vCPUs (AMD EPYC, Intel Xeon).", "HSE06 band edges of a bulk crystal in our DFT code, 2 runs (3 to 8 atoms): 12 to 22 s each on 16 vCPUs (AMD EPYC).", "r²SCAN+rVV10 relaxation of a slab in our DFT code, 5 runs (72 to 232 atoms): 46 to 1,751 s each on 16 vCPUs (AMD EPYC, Intel Xeon).", "r²SCAN+rVV10 single point of a slab in our DFT code, 5 runs (72 to 232 atoms): 77 to 825 s each on 16 vCPUs (AMD EPYC, Intel Xeon)."]}